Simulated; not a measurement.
{"formula": "YPTe", "space_group": "Pnma", "property": "orbital make-up of the electronic states", "method": {"name": "r²SCAN, with Löwdin's projections of the states", "program": "our DFT code", "known_error": "In our tests on 61 crystals, our DFT code and VASP agreed within 0.05 eV on a centre and 1 point on a share nine times in ten, but another choice of orbitals often changes a share by 10 to 60% of itself, and typically moves a centre by 0.1 eV, or by 0.3 for an early metal's d and 0.7 for a metal's p."}, "notes": ["Our DFT code projects the states on free atoms' orbitals, made orthogonal by Löwdin's method, and our own script averages over energy, so counts and shares are approximate.", "A shell's centre is the mean energy of the middle 80% of its filled states, over all its element's atoms, and its marks are the means around their 10% and 90% points. Its count includes its share of the bonds, so a formally empty shell has one too.", "Energies are from the valence-band top, and states are counted down to −17 eV. A shell may have gaps between its marks, so its centre is a mean and needn't be a level. Weight in a distant band can pull a mark far out, and the centre too.", "The shares of the highest filled and the lowest empty state are means over any states that are degenerate with them. Those within 0.3 eV can differ, since a flatter band nearby can outweigh that state.", "The rest of the states lies in shells that aren't named, such as most elements' outer s, or in no orbital, as between the atoms. Most metals' empty p shells aren't projected on, so their neighbours' counts and shares take in part of that weight.", "The d shell of Y is wide enough to take in part of the neighbours' states, so its weight in the filled states can be too high.", "These states are calculated without spin–orbit coupling, which would split Te 5p."], "caution": "The crystal's structure or ground state is in some doubt; see the notes after the results.", "structure": {"cell": {"a": 5.775, "b": 5.69, "c": 18.205}, "sites": [["Y", "4c", 0.0149, 0.25, 0.1196], ["Y", "4c", 0.4864, 0.25, 0.8686], ["P", "8d", 0.1912, 0.0487, 0.5035], ["Te", "4c", 0.0139, 0.25, 0.3113], ["Te", "4c", 0.4884, 0.25, 0.6829]], "relaxed_in": "r²SCAN", "starting_structure": "a guess, made by putting other elements into another crystal's structure, and relaxing or resizing it with learned potentials"}, "values": {"filled_shells": {"Y 4d": {"electrons_per_atom": 2.0, "centre_eV": -2.97, "lower_mark_eV": -9.6, "upper_mark_eV": -0.7}, "P 3p": {"electrons_per_atom": 3.5, "centre_eV": -3.77, "lower_mark_eV": -8.3, "upper_mark_eV": -1.2}, "Te 5s": {"electrons_per_atom": 1.7, "centre_eV": -10.76, "lower_mark_eV": -11.5, "upper_mark_eV": -9.2}, "Te 5p": {"electrons_per_atom": 4.5, "centre_eV": -2.34, "lower_mark_eV": -4.2, "upper_mark_eV": -0.7}}, "shares_within_0.3_eV_of_the_valence_band_top_percent": {"Te 5p": 55, "P 3p": 20, "Y 4d": 18, "Te 5s": 2, "the rest": 5}, "shares_within_0.3_eV_of_the_conduction_band_bottom_percent": {"P 3p": 49, "Y 4d": 22, "Te 5p": 12, "Te 5s": 1, "the rest": 16}, "shares_of_the_highest_filled_state_percent": {"Te 5p": 73, "Y 4d": 11, "P 3p": 9, "Te 5s": 4, "the rest": 4}, "shares_of_the_lowest_empty_state_percent": {"P 3p": 50, "Y 4d": 22, "Te 5p": 11, "Te 5s": 1, "the rest": 17}}, "ground_state": {"method": "r²SCAN", "program": "our DFT code", "energy_above_hull_meV_per_atom": 67, "magnetic_order": "none"}, "notes_on_the_results": {"notes": ["The remaining notes are on the crystal's structure and ground state.", "In r²SCAN, a gap as narrow as this crystal's is often half the real one, or less."]}, "run_times": {"this_property": ["Our DFT code, r²SCAN single point with density of states (24 atoms, 75 k-points, 300-point k-mesh for the density of states): 52 s on 16 vCPUs (AMD EPYC)."]}}